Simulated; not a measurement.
{"formula": "EuAlB3O7", "space_group": "Cmme", "property": "orbital make-up of the electronic states", "method": {"name": "r²SCAN, with Löwdin's projections of the states", "program": "our DFT code", "known_error": "In our tests on 61 crystals, our DFT code and VASP agreed within 0.05 eV on a centre and 1 point on a share nine times in ten, but another choice of orbitals often changes a share by 10 to 60% of itself, and typically moves a centre by 0.1 eV, or by 0.3 for an early metal's d and 0.7 for a metal's p."}, "notes": ["Our DFT code projects the states on free atoms' orbitals, made orthogonal by Löwdin's method, and our own script averages over energy, so counts and shares are approximate.", "A shell's centre is the mean energy of the middle 80% of its filled states, over all its element's atoms, and its marks are the means around their 10% and 90% points. Its count includes its share of the bonds, so a formally empty shell has one too.", "Energies are from the valence-band top, and states are counted down to −12 eV. A shell may have gaps between its marks, so its centre is a mean and needn't be a level. Weight in a distant band can pull a mark far out, and the centre too.", "The shares of the highest filled and the lowest empty state are means over any states that are degenerate with them. Those within 0.3 eV can differ, since a flatter band nearby can outweigh that state.", "The rest of the states lies in shells that aren't named, such as most elements' outer s, or in no orbital, as between the atoms. Most metals' empty p shells aren't projected on, so their neighbours' counts and shares take in part of that weight.", "The d shell of Eu is wide enough to take in part of the neighbours' states, so its weight in the filled states can be too high.", "These states are calculated without spin–orbit coupling, which would split Eu 4f.", "The remaining notes are on the crystal's structure and ground state.", "r²SCAN can make the volume of a compound of divalent Eu 5% too small.", "r²SCAN puts europium's filled 4f states too high, so the real gap may be much wider than r²SCAN's.", "r²SCAN can choose the wrong magnetic order, or give one to a crystal that really has none."], "caution": "Some of these results are doubtful; see the notes after them.", "structure": {"cell": {"a": 8.096, "b": 11.855, "c": 4.409}, "sites": [["Eu", "4e", 0.25, 0.25, 0], ["Al", "4c", 0, 0, 0], ["B", "4b", 0.25, 0, 0.5], ["B", "8m", 0, 0.1353, 0.463], ["O", "4g", 0, 0.25, 0.3461], ["O", "8m", 0, 0.1282, 0.7781], ["O", "16o", 0.1448, 0.0719, 0.3041]], "relaxed_in": "r²SCAN", "starting_structure": "a guess, made by putting other elements into another crystal's structure, and relaxing or resizing it with learned potentials"}, "values": {"filled_shells": {"Eu 5d": {"electrons_per_atom": 0.7, "centre_eV": -7.52, "lower_mark_eV": -10.7, "upper_mark_eV": -5.8}, "Eu 4f": {"electrons_per_atom": 7.0, "centre_eV": -0.15, "lower_mark_eV": -0.3, "upper_mark_eV": 0.0}, "Al 3p": {"electrons_per_atom": 0.7, "centre_eV": -9.13, "lower_mark_eV": -11.2, "upper_mark_eV": -6.8}, "B 2p": {"electrons_per_atom": 0.9, "centre_eV": -10.06, "lower_mark_eV": -11.6, "upper_mark_eV": -7.9}, "O 2p": {"electrons_per_atom": 4.4, "centre_eV": -7.85, "lower_mark_eV": -10.9, "upper_mark_eV": -5.8}}, "shares_within_0.3_eV_of_the_valence_band_top_percent": {"Eu 4f": 99, "O 2p": 1}, "shares_within_0.3_eV_of_the_conduction_band_bottom_percent": {"Eu 5d": 67, "O 2p": 5, "Eu 4f": 2, "B 2p": 1, "Al 3p": 1, "the rest": 24}, "shares_of_the_highest_filled_state_percent": {"Eu 4f": 98, "O 2p": 2}, "shares_of_the_lowest_empty_state_percent": {"Eu 5d": 61, "O 2p": 4, "B 2p": 1, "the rest": 34}, "other_spins_edge_below_the_valence_band_top_eV": 5.32, "other_spins_edge_above_the_conduction_band_bottom_eV": 0.62, "top_and_bottom_have_opposite_spins": false}, "ground_state": {"method": "r²SCAN", "program": "our DFT code", "energy_above_hull_meV_per_atom": 0, "magnetic_order": "ferromagnetic", "kind_of_order_is_decided_in_this_method": false}, "notes_on_the_results": {"notes": ["What a shell has below the lowest energy that is counted, as in the 2s bands of N, O and F, is left out, so its count can be short. That limit may run through a band here, so the marks and centres of Al 3p, B 2p and O 2p may depend on it.", "The remaining notes are on the crystal's structure and ground state.", "The magnetic order is undecided, since the lowest states are too close to rank with confidence.", "The gap depends on the order: in r²SCAN and on the same k-points, another state, with opposed spins and no net moment, has a gap that is 0.10 eV wider."]}, "run_times": {"this_property": ["Our DFT code, r²SCAN single point with density of states (24 atoms, 175 k-points, 1,053-point k-mesh for the density of states, spin-polarised): 72 s on 16 vCPUs (Intel Xeon)."]}}